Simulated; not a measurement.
{"series": "Competing phases: perovskite BaTiO₃ with 1 Na for Ba in 8 formula units, made neutral, with its cations in a quasi-random order, stress-free", "what_changes": "what makes it neutral", "about": "These values are gathered from the members' own records, and the series may have further members that aren't given here. A pair of members is compared in the methods that have both. The methods disagree on it if two put it in opposite orders, each by more than any stated margin, and it's otherwise too close to tell if one is within that margin. Signs are counted likewise. A percentage is null where the mean size is within the margin. Agreement between methods doesn't show that they're right.", "quantities": [{"quantity": "its energy over the compounds into which it could split, in meV per formula unit", "methods_and_checks": ["DFT in VASP at 0 K, in small ordered cells, from structures that the learned potential PET-MAD proposed. Each functional has its own relaxations, but for HSE06, which is on the r²SCAN+rVV10 structures. For such cells it has no check against measurements. A doped cell is one arrangement in one shape of cell, either of which can decide the sign of a change."], "members": [{"member": "1 Nb for Ti", "r²SCAN+rVV10": 46.9, "PBEsol": 29.4, "LDA": 37.8, "HSE06": 34.7}, {"member": "1 Ta for Ti", "r²SCAN+rVV10": 56.0, "PBEsol": 37.6, "LDA": 48.3, "HSE06": 39.7}], "agreement": {"margin": 1.5, "all methods": {"on_each_member's_sign": {"agree": 2, "disagree": 0}, "on_each_pair's_order": {"agree": 1, "disagree": 0}}, "PBEsol against r²SCAN+rVV10": {"on_each_member's_sign": {"agree": 2, "disagree": 0}, "on_each_pair's_order": {"agree": 1, "disagree": 0}, "mean_difference": -17.9, "mean_absolute_difference_as_percent_of_the_mean_size": 34.9, "mean_absolute_difference_in_changes_between_members_as_percent_of_their_mean_size": 9.9}, "LDA against r²SCAN+rVV10": {"on_each_member's_sign": {"agree": 2, "disagree": 0}, "on_each_pair's_order": {"agree": 1, "disagree": 0}, "mean_difference": -8.4, "mean_absolute_difference_as_percent_of_the_mean_size": 16.3, "mean_absolute_difference_in_changes_between_members_as_percent_of_their_mean_size": 15.4}, "HSE06 against r²SCAN+rVV10": {"on_each_member's_sign": {"agree": 2, "disagree": 0}, "on_each_pair's_order": {"agree": 1, "disagree": 0}, "mean_difference": -14.2, "mean_absolute_difference_as_percent_of_the_mean_size": 27.7, "mean_absolute_difference_in_changes_between_members_as_percent_of_their_mean_size": 45.1}}}]}